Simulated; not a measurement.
{"material": "P-31m CdAs₂O₆(10-12) on I4/mmm Ba₂ZrS₄(001)", "family": "junctions of semiconductors and insulators", "design": {"substrate": "Ba2ZrS4", "film": "CdAs2O6", "fit": 1}, "method": "One abrupt interface between two stoichiometric slabs in vacuum, at 0 K, with the film strained to the substrate. Indices are on the axes of each space group's standard setting. Each crystal was relaxed beforehand in r²SCAN+rVV10 in VASP. The learned potential PET-MAD ranked its faces and endings, and with D3 chose the arrangement, and but for magnetic metals and some other magnets set the film's thinning and inner displacements and each slab's far face, which DFT holds as they are. r²SCAN+rVV10 in our DFT code (PAW, 480 eV, dipole correction) relaxed up to 6 Å on each side of the interface, and the same atoms of each slab alone, for up to three pairs of endings. The values are those of the pair with the highest work of separation less the cost of its two cuts, which is the potential's less what the bare slabs gain in DFT. Band edges are those of the unstrained bulk crystals in HSE06, plus any spin–orbit shift from r²SCAN in VASP, lined up by the atoms' potentials in each slab's middle, and followed to the interface along any field there.", "check_against_measurements": {"summary": "The valence offsets were compared with published measurements on 103 pairs, whatever face was measured, and the conduction offsets on 40, many of them derived from measured gaps. They were 0.91 and 0.93 eV off (root mean square). Half of the valence offsets were within 0.38 eV, but 19 missed by over 1 eV, and the worst by 3.9 eV. Sorted afterwards, those with a face that is said to be made neutral by a partly filled plane, or with a warning of a field, did no better than predicting no change, and those with a gap of over 6 eV were about 1.2 eV off. The work and the dipole are unchecked. About a fifth of the library was added after this comparison: most of its magnets, ordered alloys and semimetals, every crystal of over 24 atoms, and those with Pr, Nd or a noble gas.", "properties": {"valence offset": {"bar": "missed, with a mean error in a change of 0.92 eV, against a bar of 0.35 and 1.76 for predicting no change", "least_change_taken_as_resolved": "0.95 eV"}, "conduction offset": {"bar": "missed, with a mean error in a change of 0.70 eV, against a bar of 0.35 and 1.42 for predicting no change", "least_change_taken_as_resolved": "0.95 eV"}}}, "known_limit": "Our DFT code often warns that a k-mesh, which is shifted off Γ, lacks the crystal's symmetry. For 107 bulk crystals with that warning, the HSE06 gaps were within 0.1 eV of VASP's. Its effect on the slabs is untested.", "warnings": ["Nothing tests how far the two crystals would react in time, or whether this interface could be grown. Other faces, endings or oxygen contents can give very different values."], "substrate": {"formula": "Ba2ZrS4", "space_group": "I4/mmm", "lattice_lengths_A": [4.958, 4.958, 15.764], "face": "(001)", "cells_in_the_ending": 1, "outer_planes_before_relaxing": "S, Ba at 0.3 Å, ZrS₂ at 2.6 Å", "on_the_relaxed_bare_face": "each element's outermost atom lies at a depth of 0.0 Å for S, 0.4 Å for Ba and 2.5 Å for Zr", "hse06_gap_eV": 1.36, "r2scan_rvv10_gap_without_spin_orbit_coupling_eV": 0.9, "spin_orbit_coupling_included": true, "bare_ionisation_energy_eV": 4.93, "bare_electron_affinity_eV": 3.57}, "film": {"formula": "CdAs2O6", "space_group": "P-31m", "lattice_lengths_A": [4.844, 4.844, 4.877], "face": "(10-12)", "cells_in_the_ending": 1, "outer_planes_before_relaxing": "AsO, O at 0.5 Å, CdO₂ at 0.9 Å, AsO at 1.5 Å", "on_the_relaxed_bare_face": "each element's outermost atom lies at a depth of 0.0 Å for O, 0.8 Å for As and 1.2 Å for Cd", "note": "The lattice lengths are the unstrained crystal's, and the bare levels the strained film's.", "hse06_gap_eV": 4.22, "r2scan_rvv10_gap_without_spin_orbit_coupling_eV": 3.05, "spin_orbit_coupling_included": true, "bare_ionisation_energy_eV": 9.37, "bare_electron_affinity_eV": 5.14}, "fit": "1 cell of CdAs₂O₆(10-12) on 2 of Ba₂ZrS₄(001), with [1-210] along [010], in 49.2 Å² and 123 atoms; the film is strained by +2.4% and +2.2% in the plane and −2.2% along its normal", "values": {"valence_offset_eV": -1.93, "conduction_offset_eV": 0.93, "work_of_separation_J_per_m2": 1.24, "shortest_distance_across_A": 2.25, "interface_dipole_eV": 2.5, "alignment": "straddling (type I), with the lower conduction edge in Ba₂ZrS₄ and the higher valence edge in Ba₂ZrS₄"}, "standard_errors": {}, "definitions": {"valence_offset_eV": "The film's valence edge less the substrate's.", "conduction_offset_eV": "The film's conduction edge less the substrate's.", "work_of_separation_J_per_m2": "The energy to part the interface into two relaxed slabs, with the film still strained.", "shortest_distance_across_A": "The shortest distance between an atom of the substrate and one of the film.", "interface_dipole_eV": "How far joining raises the film's levels against the substrate's, from where a common vacuum level puts them."}, "search": ["the learned potential PET-MAD, with D3's dispersion, relaxed 32 placings, and has a work of separation of 1.28 J/m² for this one", "Ba₂ZrS₄ ends, before relaxing and in one cell of its face, in S, Ba at 0.3 Å, ZrS₂ at 2.6 Å", "CdAs₂O₆ ends, before relaxing and in one cell of its face, in AsO, O at 0.5 Å, CdO₂ at 0.9 Å, AsO at 1.5 Å"], "other_endings": [], "bonding": "shortest distance across 2.25 Å (As–S, the film's atom first); contacts within 1.17 times their covalent radii and 0.7 Å of both atoms' shortest: As–S 2.0 per nm² at 2.25 Å, Cd–S 2.0 per nm² at 2.53 Å, O–Ba 10.2 per nm² at 2.60–3.23 Å", "structure": {"cell_A": [[4.958, 0.0, 0.0], [0.0, 9.917, 0.0], [0.0, 0.0, 53.76]], "symbols": "S Ba Zr S S Ba S S Ba Zr S S Ba S S Ba Zr S S Ba S S Ba Zr S S Ba S S Ba Zr S S Ba S S Ba Zr S S Ba S O As O O Cd O O As O O As O O Cd O O As O O As O O Cd O O As O O As O O Cd O O As O O As O O Cd O O As O O As O O Cd O O As O O As O O Cd O O As O O As O O Cd O O As O O As O O Cd O O As O", "substrate_atoms": 42, "positions_from_the_learned_potential_A": [[4.95, 4.95, 6.53], [2.49, 2.48, 6.96], [0.0, 4.96, 9.07], [2.48, 4.96, 9.1], [0.01, 2.48, 9.1], [2.48, 2.48, 11.34], [0.0, 0.0, 11.68], [2.48, 2.48, 14.4], [0.0, 0.0, 14.75], [2.48, 2.48, 16.98], [4.96, 2.48, 16.98], [2.48, 4.96, 16.98], [4.96, 4.96, 19.22], [2.48, 2.48, 19.56], [4.96, 4.96, 22.29], [2.48, 2.48, 22.63], [4.92, 9.9, 24.77], [2.49, 0.03, 24.9], [4.95, 2.47, 24.88], [2.45, 2.66, 27.34], [0.65, 9.85, 27.3], [4.95, 9.91, 6.53], [2.49, 7.44, 6.96], [0.0, 9.91, 9.07], [2.48, 9.91, 9.1], [0.01, 7.44, 9.1], [2.48, 7.44, 11.34], [0.0, 4.96, 11.68], [2.48, 7.44, 14.4], [0.0, 4.96, 14.75], [2.48, 7.44, 16.98], [4.96, 7.44, 16.98], [2.48, 9.92, 16.98], [4.96, 9.92, 19.22], [2.48, 7.44, 19.56], [4.96, 9.92, 22.29], [2.48, 7.44, 22.63], [4.92, 4.95, 24.83], [2.44, 4.96, 24.86], [4.94, 7.44, 24.85], [2.27, 7.28, 27.4], [4.9, 4.95, 27.42], [0.19, 0.08, 47.12], [4.87, 1.67, 46.47], [3.96, 2.86, 47.23], [3.07, 8.44, 46.39], [4.07, 4.59, 45.96], [1.28, 2.43, 45.91], [0.59, 7.52, 45.94], [4.58, 9.02, 45.59], [4.0, 0.89, 45.16], [2.68, 6.07, 45.13], [2.1, 7.88, 44.98], [1.16, 9.42, 44.6], [0.54, 4.77, 44.26], [2.08, 1.57, 44.09], [3.66, 8.45, 44.09], [3.07, 3.86, 43.8], [2.11, 5.45, 43.49], [1.52, 7.15, 43.35], [0.25, 2.51, 42.95], [4.6, 4.24, 42.76], [3.66, 5.8, 42.52], [3.06, 1.12, 42.17], [4.61, 7.97, 42.12], [1.19, 4.89, 42.0], [0.58, 0.22, 41.68], [4.61, 1.8, 41.39], [4.0, 3.53, 41.19], [2.72, 8.74, 40.91], [2.11, 0.57, 40.71], [1.19, 2.14, 40.42], [0.58, 7.35, 40.12], [2.12, 4.29, 40.02], [3.67, 1.21, 39.92], [3.06, 6.43, 39.62], [2.13, 8.01, 39.33], [1.52, 9.74, 39.13], [0.24, 5.03, 38.85], [4.59, 6.78, 38.64], [3.67, 8.35, 38.36], [3.06, 3.65, 38.06], [4.6, 0.58, 37.96], [1.19, 7.43, 37.85], [0.58, 2.72, 37.56], [4.61, 4.3, 37.27], [4.0, 6.04, 37.07], [2.72, 1.33, 36.79], [2.11, 3.07, 36.58], [1.19, 4.65, 36.3], [0.58, 9.86, 36.0], [2.12, 6.79, 35.9], [3.67, 3.72, 35.79], [3.06, 8.94, 35.49], [2.13, 0.59, 35.21], [1.52, 2.33, 35.0], [0.24, 7.54, 34.73], [4.59, 9.28, 34.52], [3.67, 0.94, 34.24], [3.06, 6.19, 33.95], [4.59, 3.08, 33.87], [1.19, 0.01, 33.72], [0.56, 5.26, 33.42], [4.61, 6.84, 33.15], [3.99, 8.56, 32.94], [2.72, 3.91, 32.71], [2.11, 5.63, 32.49], [1.19, 7.2, 32.17], [0.58, 2.51, 31.93], [2.2, 9.3, 31.67], [3.65, 6.3, 31.67], [3.09, 1.61, 31.47], [2.14, 3.15, 31.15], [1.56, 4.91, 30.89], [0.31, 0.19, 30.64], [4.6, 1.97, 30.45], [3.66, 3.56, 30.18], [2.98, 8.81, 29.53], [4.71, 5.67, 29.84], [1.21, 2.61, 29.67], [0.37, 7.73, 29.2], [4.56, 9.3, 29.21], [3.94, 1.3, 28.98]], "relaxed_positions_A": [[4.95, 4.95, 6.53], [2.49, 2.48, 6.96], [0.0, 4.96, 9.07], [2.48, 4.96, 9.1], [0.01, 2.48, 9.1], [2.48, 2.48, 11.34], [0.0, 0.0, 11.68], [2.48, 2.48, 14.4], [0.0, 0.0, 14.75], [2.48, 2.48, 16.98], [4.96, 2.48, 16.98], [2.48, 4.96, 16.98], [4.96, 4.96, 19.22], [2.48, 2.48, 19.56], [4.96, 4.96, 22.29], [2.48, 2.48, 22.63], [4.92, 9.91, 24.77], [2.49, 0.02, 24.9], [4.94, 2.47, 24.87], [2.44, 2.65, 27.34], [0.65, 9.86, 27.31], [4.95, 9.91, 6.53], [2.49, 7.44, 6.96], [0.0, 9.91, 9.07], [2.48, 9.91, 9.1], [0.01, 7.44, 9.1], [2.48, 7.44, 11.34], [0.0, 4.96, 11.68], [2.48, 7.44, 14.4], [0.0, 4.96, 14.75], [2.48, 7.44, 16.98], [4.96, 7.44, 16.98], [2.48, 9.92, 16.98], [4.96, 9.92, 19.22], [2.48, 7.44, 19.56], [4.96, 9.92, 22.29], [2.48, 7.44, 22.63], [4.92, 4.96, 24.84], [2.44, 4.97, 24.86], [4.92, 7.44, 24.84], [2.28, 7.29, 27.4], [4.9, 4.93, 27.44], [0.19, 0.09, 47.13], [4.87, 1.68, 46.48], [3.96, 2.87, 47.24], [3.07, 8.46, 46.4], [4.07, 4.6, 45.97], [1.28, 2.45, 45.92], [0.59, 7.54, 45.94], [4.58, 9.03, 45.6], [3.99, 0.9, 45.17], [2.68, 6.08, 45.13], [2.1, 7.89, 44.99], [1.16, 9.43, 44.61], [0.54, 4.78, 44.26], [2.08, 1.58, 44.1], [3.65, 8.46, 44.1], [3.07, 3.87, 43.81], [2.11, 5.46, 43.5], [1.52, 7.16, 43.36], [0.25, 2.52, 42.96], [4.6, 4.25, 42.77], [3.65, 5.81, 42.52], [3.06, 1.14, 42.18], [4.61, 7.98, 42.13], [1.19, 4.91, 42.0], [0.57, 0.23, 41.69], [4.6, 1.81, 41.4], [4.0, 3.55, 41.2], [2.71, 8.75, 40.92], [2.11, 0.58, 40.71], [1.19, 2.15, 40.43], [0.58, 7.36, 40.13], [2.12, 4.3, 40.03], [3.66, 1.23, 39.92], [3.05, 6.44, 39.63], [2.13, 8.02, 39.34], [1.52, 9.76, 39.14], [0.23, 5.05, 38.86], [4.59, 6.79, 38.65], [3.66, 8.37, 38.37], [3.06, 3.66, 38.07], [4.6, 0.59, 37.96], [1.18, 7.44, 37.86], [0.57, 2.74, 37.56], [4.6, 4.31, 37.27], [4.0, 6.05, 37.07], [2.71, 1.34, 36.8], [2.11, 3.08, 36.59], [1.19, 4.66, 36.31], [0.58, 9.87, 36.01], [2.12, 6.8, 35.9], [3.66, 3.73, 35.8], [3.05, 8.95, 35.5], [2.13, 0.61, 35.21], [1.52, 2.34, 35.01], [0.23, 7.55, 34.73], [4.59, 9.29, 34.53], [3.66, 0.95, 34.25], [3.06, 6.19, 33.96], [4.58, 3.09, 33.87], [1.19, 0.02, 33.73], [0.56, 5.28, 33.43], [4.6, 6.85, 33.16], [3.99, 8.57, 32.95], [2.71, 3.91, 32.72], [2.11, 5.64, 32.5], [1.18, 7.2, 32.18], [0.59, 2.5, 31.95], [2.2, 9.31, 31.67], [3.64, 6.31, 31.68], [3.09, 1.61, 31.49], [2.14, 3.14, 31.16], [1.56, 4.91, 30.91], [0.3, 0.19, 30.66], [4.6, 1.97, 30.46], [3.66, 3.56, 30.2], [2.98, 8.8, 29.54], [4.71, 5.67, 29.85], [1.2, 2.61, 29.69], [0.37, 7.73, 29.21], [4.57, 9.3, 29.22], [3.93, 1.3, 28.99]], "largest_force_eV_per_A": 0.059}, "run_times": ["structure search with the learned potential PET-MAD and D3 (123 atoms): 460 s on 16 vCPUs (AMD EPYC).", "r²SCAN+rVV10 potentials and edges of a bulk crystal in our DFT code, 2 runs (7 to 9 atoms): 6 to 7 s each on 16 vCPUs (AMD EPYC).", "HSE06 band edges of a bulk crystal in our DFT code, 2 runs (7 to 9 atoms): 10 to 12 s each on 16 vCPUs (AMD EPYC).", "r²SCAN+rVV10 relaxation of a slab in our DFT code, 3 runs (42 to 123 atoms): 16 to 409 s each on 16 vCPUs (AMD EPYC, Intel Xeon).", "r²SCAN+rVV10 single point of a slab in our DFT code, 3 runs (42 to 123 atoms): 12 to 153 s each on 16 vCPUs (AMD EPYC, Intel Xeon)."]}